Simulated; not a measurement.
{"title": "Diffusion of Ir through Ta₄N₅, as an interstitial", "series": ["Guests in Ta₄N₅, between the sites", "Ir in conducting nitrides, between the sites"], "method": "Plane-wave PAW DFT in our DFT code, in a neutral periodic cell of the ideal crystal, of fixed size, at 0 K, with no zero-point energy or spin–orbit coupling. The learned potentials PET-MAD-S 1.6 and PET-OMat-S 1.0 proposed starting structures, and give none of the values. r²SCAN relaxed them with quicker settings: a 2×2×2 k-mesh, a smearing of 0.2 eV, coarser grids, larger cores for a host's late metals, and plane waves that fade out around 390 eV. r²SCAN's energies are single points at those structures, on a 5×5×5 mesh (interpolated from a coarser one) with that cutoff at 570 eV and a search for lower electronic and magnetic states, and are extrapolated from a smearing of 0.1 eV to none. PBEsol, RPBE and optB86b-vdW gave single points on the coarse mesh, with spin only where r²SCAN has moments and with those structures stretched to each one's own lattice, and take r²SCAN's correction for the mesh. Tantalum has 13 valence electrons.", "search": "As the barrier was high, each potential led a search of its own. In the one that is kept, the potential found 31 forms and tried 130 paths between them. Over both, r²SCAN made 76 relaxations, screened the saddles that could matter by single points, and made 43 climbing-image elastic bands, from bent starts. No saddle's vibrations were calculated. The search lets the guest push out a host atom that stays near, but adds no other defect to the ideal crystal. This is diffusion through the perfect lattice, while in a real film grain boundaries are often much faster.", "definitions": "The migration barrier is the highest saddle of the lowest path found on which the guest can travel without end, over the defect's lowest form. The highest saddle over the guest's own element is the solution energy plus the barrier. The guest comes from face-centred cubic Ir. A relaxation volume is by how much the defect would swell the crystal at a fixed shape (which the bulk modulus also assumes), and directions are on the conventional cell's three axes.", "known_errors": "Interstitials' barriers in compounds haven't been checked against measurements. In tests, a final mesh 1.6 times as dense moved 9 barriers by 0.01 eV on average (0.4% of their size, and 0.03 eV at most), and 21 vacancies' formation energies by 0.03 eV on average (1.4% of their size, and 0.13 eV at most). Cells of twice the size moved 14 barriers by 0.09 eV on average (3.0% of their size, and 0.39 eV at most), and 12 vacancies' formation energies by 0.07 eV on average (2.3% of their size, and 0.29 eV at most). VASP in our DFT code's place moved 7 barriers by 0.01 eV on average (0.3% of their size, and 0.02 eV at most), and 4 vacancies' formation energies by 0.01 eV on average (0.3% of their size, and 0.02 eV at most). The search can miss a lower path or form. Of 53 routes that a test searched again, twice as hard and with other potentials, 4 ended with a saddle or a resting form over 0.1 eV lower, and 2 with one that much higher, by up to 23% of the barrier. ", "host": {"name": "Ta₄N₅", "structure": "rock salt with ordered vacancies on a fifth of the metal sites", "space_group": "I4/m (87)", "r²SCAN lattice constants, Å": [6.864, 6.864, 4.267], "r²SCAN bulk modulus, GPa": 311, "supercell": "135 sites, at least 12.6 Å from their images", "formation energy, eV per atom": {"r²SCAN": -1.26, "PBEsol": -1.26, "RPBE": -0.89, "optB86b-vdW": -1.26}, "r²SCAN mean Bader charges, e": {"Ta": 2.19, "N": -1.75}, "r²SCAN chemical potentials, in eV from the pure elements'": {"Ta-rich": {"Ta": 0.0, "N": -2.27}, "N-rich (where Ta vacancies cost nothing)": {"Ta": -1.96, "N": -0.7}}}, "values": {"migration barrier, eV": {"r²SCAN": 4.26, "PBEsol": 4.83, "RPBE": 4.12, "optB86b-vdW": 4.6}, "solution energy, eV": {"r²SCAN": 4.45, "PBEsol": 4.33, "RPBE": 4.44, "optB86b-vdW": 4.25}, "highest saddle over the guest's own element, eV": {"r²SCAN": 8.72, "PBEsol": 9.16, "RPBE": 8.56, "optB86b-vdW": 8.85}, "directions": "That barrier is for travel along [0 0 1] or any equivalent.", "migration barrier in all three dimensions (an upper bound), eV": {"r²SCAN": 4.44, "PBEsol": 4.87, "RPBE": 4.19, "optB86b-vdW": 4.67}, "agreement": "r²SCAN, PBEsol, RPBE and optB86b-vdW put the migration barrier from 4.12 to 4.83 eV, a spread of 17% of r²SCAN's value."}, "rates": {"about": "Each is log₁₀ of a rate in s⁻¹, as ν exp(−E/kT) with that functional's energy. ν is 2.7 THz, the frequency in a sine-shaped well of the limiting hop's r²SCAN height, length and mass. That leaves out the entropy and the number of equivalent hops, which can add two or more decades, and an error of 0.1 eV is 0.75 decades at 400 °C.", "one interstitial's passages over the highest saddle": {"100 °C": {"r²SCAN": -45.1, "PBEsol": -52.8, "RPBE": -43.2, "optB86b-vdW": -49.6}, "400 °C": {"r²SCAN": -19.5, "PBEsol": -23.7, "RPBE": -18.4, "optB86b-vdW": -22.0}, "800 °C": {"r²SCAN": -7.6, "PBEsol": -10.2, "RPBE": -6.9, "optB86b-vdW": -9.1}}}, "the lowest form, in r²SCAN": {"form": "The guest lies off the sites, 1.44 Å from the nearest.", "guest's nearest atoms' distances, Å": {"N": [1.97, 2.43, 2.43, 2.43, 2.44]}, "guest's Bader charge, e": -0.1, "guest's Bader volume, Å³": 15.0, "guest's moment, μB": 0.0, "relaxation volume, Å³": 10.0, "atoms around the guest (x y z from it, Å)": "N 0.00 0.00 1.97; N 0.66 2.22 -0.75; N 2.22 -0.66 -0.75; N -2.22 0.66 -0.75; N -0.66 -2.22 -0.75; Ta 0.74 1.95 1.52; Ta 1.95 -0.74 1.53; Ta -0.74 -1.95 1.52; Ta -1.95 0.74 1.52; N 0.00 0.00 -2.80; Ta 2.75 1.52 -0.73; Ta 1.52 -2.75 -0.73; Ta -1.52 2.75 -0.73; Ta -2.76 -1.52 -0.73; N 2.79 1.29 1.41; N -1.29 2.78 1.41; N 1.29 -2.79 1.41; N -2.79 -1.29 1.41"}, "the highest saddle, in r²SCAN": {"on a hop in which": "an atom of Ta moves 3.03 Å and the guest moves 2.27 Å", "guest's nearest atoms' distances, Å": {"N": [1.92, 1.93], "Ta": [2.43]}, "guest's Bader charge, e": -0.16, "guest's Bader volume, Å³": 16.6, "guest's moment, μB": 0.0, "relaxation volume, Å³": 22.1, "atoms around the guest (x y z from it, Å)": "N -1.08 0.14 1.59; N 1.55 -0.55 -1.01; Ta -1.46 1.69 -0.95; Ta 1.99 1.47 -0.82; Ta 0.50 -2.43 -0.87; N -1.60 -1.93 -0.82; Ta 0.00 2.28 1.38; Ta -1.51 -1.98 1.26; N 0.28 2.68 -0.89; N 0.62 -2.58 1.34; N 2.05 1.76 1.32; N -0.96 0.30 -2.90; N -3.17 0.74 -0.82; Ta -3.01 0.92 1.45"}, "path": {"about": "Energies here are r²SCAN's with the quicker settings, over form A, which is the lowest with the final ones. These hops can be repeated without end, and each round advances the guest by 4.27 Å along [0 0 1] on average.", "forms": {"A": {"energy, eV": 0.0, "form": "The guest lies off the sites, 1.44 Å from the nearest."}, "B": {"energy, eV": 0.86, "form": "The guest is on a site of Ta, 0.53 Å from its centre. An atom of Ta (3.6 Å from the guest) lies off the sites, 2.12 Å from an atom of N."}}, "hops": [{"from": "A", "to": "B", "in which": "an atom of Ta moves 3.03 Å and the guest moves 2.27 Å", "top, eV": 4.09}, {"from": "B", "to": "A", "in which": "an atom of Ta moves 3.03 Å and the guest moves 2.27 Å", "top, eV": 4.09}, {"from": "A", "to": "A", "in which": "the guest moves 1.39 Å", "top, eV": 0.6}]}, "run_times": ["r²SCAN relaxation of the perfect supercell, in our DFT code (135 atoms): 188 s on 16 vCPUs (AMD EPYC).", "r²SCAN single points at the full cutoff, on the fine mesh with a search for lower electronic states, and on the coarse mesh, in our DFT code (135 atoms): 1,738 s on 16 vCPUs (AMD EPYC 9755).", "single points in PBEsol, RPBE, optB86b-vdW, in our DFT code (135 atoms): 471 s on 8 vCPUs (Intel Xeon).", "relaxations of a reference crystal or molecule in each functional, in our DFT code, 8 runs (1 to 9 atoms): 7 to 374 s each on 8 vCPUs (AMD EPYC, Intel Xeon).", "a search for forms and paths with the learned potential PET-MAD-S 1.6, which only proposes structures, 2 runs (136 atoms): 3,136 to 3,226 s each on 8 vCPUs (AMD EPYC, Intel Xeon).", "a stretch of the search for the lowest path, which is many r²SCAN relaxations and elastic bands, in our DFT code, 2 runs (136 atoms): 633 to 1,153 s each on one H100.", "a search for forms and paths with the learned potential PET-OMat-S 1.0, which only proposes structures (136 atoms): 4,921 s on 8 vCPUs (AMD EPYC).", "r²SCAN single points at the full cutoff, on the fine mesh with a search for lower electronic states, and on the coarse mesh, in our DFT code, 3 runs (136 atoms): 37 to 54 s each on one H100.", "single points in PBEsol, RPBE, optB86b-vdW, in our DFT code (136 atoms): 30 s on one H100."]}